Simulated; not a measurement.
{"material": "P6₃/mmc MoTe₂(0001) on P4₂/mnm ZnF₂(100)", "family": "junctions of semiconductors and insulators", "design": {"substrate": "ZnF2", "film": "MoTe2", "fit": 1}, "method": "One abrupt interface between two stoichiometric slabs in vacuum, at 0 K, with the film strained to the substrate. Indices are on the axes of each space group's standard setting. Each crystal was relaxed beforehand in r²SCAN+rVV10 in VASP. The learned potential PET-MAD ranked its faces and endings, and with D3 chose the arrangement, and but for magnetic metals and some other magnets set the film's thinning and inner displacements and each slab's far face, which DFT holds as they are. r²SCAN+rVV10 in our DFT code (PAW, 480 eV, dipole correction) relaxed up to 6 Å on each side of the interface, and the same atoms of each slab alone, for up to three pairs of endings. The values are those of the pair with the highest work of separation less the cost of its two cuts, which is the potential's less what the bare slabs gain in DFT. Band edges are those of the unstrained bulk crystals in HSE06, plus any spin–orbit shift from r²SCAN in VASP, lined up by the atoms' potentials in each slab's middle, and followed to the interface along any field there.", "check_against_measurements": {"summary": "The valence offsets were compared with published measurements on 103 pairs, whatever face was measured, and the conduction offsets on 40, many of them derived from measured gaps. They were 0.91 and 0.93 eV off (root mean square). Half of the valence offsets were within 0.38 eV, but 19 missed by over 1 eV, and the worst by 3.9 eV. Sorted afterwards, those with a face that is said to be made neutral by a partly filled plane, or with a warning of a field, did no better than predicting no change, and those with a gap of over 6 eV were about 1.2 eV off. The work and the dipole are unchecked. About a fifth of the library was added after this comparison: most of its magnets, ordered alloys and semimetals, every crystal of over 24 atoms, and those with Pr, Nd or a noble gas.", "properties": {"valence offset": {"bar": "missed, with a mean error in a change of 0.92 eV, against a bar of 0.35 and 1.76 for predicting no change", "least_change_taken_as_resolved": "0.95 eV"}, "conduction offset": {"bar": "missed, with a mean error in a change of 0.70 eV, against a bar of 0.35 and 1.42 for predicting no change", "least_change_taken_as_resolved": "0.95 eV"}}}, "warnings": ["Nothing tests how far the two crystals would react in time, or whether this interface could be grown. Other faces, endings or oxygen contents can give very different values."], "substrate": {"formula": "ZnF2", "space_group": "P4_2/mnm", "lattice_lengths_A": [4.683, 4.683, 3.132], "face": "(100)", "cells_in_the_ending": 1, "outer_planes_before_relaxing": "F, Zn at 0.9 Å, F at 1.8 Å, F at 2.3 Å", "on_the_relaxed_bare_face": "each element's outermost atom lies at a depth of 0.0 Å for F and 1.0 Å for Zn", "hse06_gap_eV": 6.15, "r2scan_rvv10_gap_without_spin_orbit_coupling_eV": 4.2, "spin_orbit_coupling_included": true, "bare_ionisation_energy_eV": 10.44, "bare_electron_affinity_eV": 4.29}, "film": {"formula": "MoTe2", "space_group": "P6_3/mmc", "lattice_lengths_A": [3.546, 3.546, 14.239], "face": "(0001)", "cells_in_the_ending": 1, "outer_planes_before_relaxing": "Te, Mo at 1.8 Å", "on_the_relaxed_bare_face": "each element's outermost atom lies at a depth of 0.0 Å for Te and 1.8 Å for Mo", "note": "The lattice lengths are the unstrained crystal's, and the bare levels the strained film's.", "hse06_gap_eV": 1.21, "r2scan_rvv10_gap_without_spin_orbit_coupling_eV": 0.9, "spin_orbit_coupling_included": true, "bare_ionisation_energy_eV": 5.15, "bare_electron_affinity_eV": 3.94}, "fit": "8 cells of MoTe₂(0001) on 6 of ZnF₂(100), with [1-100] along [001], in 88.0 Å² and 240 atoms; the film is strained by +2.0% and −0.9% in the plane and −0.2% along its normal", "values": {"valence_offset_eV": 4.97, "conduction_offset_eV": 0.03, "work_of_separation_J_per_m2": 0.29, "shortest_distance_across_A": 3.2, "interface_dipole_eV": -0.32, "alignment": "between types I and II, as the two conduction edges are nearly level"}, "standard_errors": {}, "definitions": {"valence_offset_eV": "The film's valence edge less the substrate's.", "conduction_offset_eV": "The film's conduction edge less the substrate's.", "work_of_separation_J_per_m2": "The energy to part the interface into two relaxed slabs, with the film still strained.", "shortest_distance_across_A": "The shortest distance between an atom of the substrate and one of the film.", "interface_dipole_eV": "How far joining raises the film's levels against the substrate's, from where a common vacuum level puts them."}, "search": ["the learned potential PET-MAD, with D3's dispersion, relaxed 32 placings, and has a work of separation of 0.39 J/m² for this one", "ZnF₂ ends, before relaxing and in one cell of its face, in F, Zn at 0.9 Å, F at 1.8 Å, F at 2.3 Å", "MoTe₂ ends, before relaxing and in one cell of its face, in Te, Mo at 1.8 Å"], "other_endings": [], "bonding": "shortest distance across 3.20 Å (Te–F, the film's atom first); contacts within 1.17 times their covalent radii and 0.7 Å of both atoms' shortest: none", "structure": {"cell_A": [[6.264, 0.0, 0.0], [0.0, 14.049, 0.0], [0.0, 0.0, 60.48]], "symbols": "F Zn F F Zn F F Zn F F Zn F F Zn F F Zn F F Zn F F Zn F F Zn F F Zn F F Zn F F Zn F F Zn F F Zn F F Zn F F Zn F F Zn F F Zn F F Zn F F Zn F F Zn F F Zn F F Zn F F Zn F F Zn F F Zn F F Zn F F Zn F F Zn F F Zn F F Zn F F Zn F F Zn F F Zn F F Zn F F Zn F F Zn F F Zn F F Zn F F Zn F F Zn F F Zn F F Zn F F Zn F F Zn F F Zn F F Zn F F Zn F Te Mo Te Te Mo Te Te Mo Te Te Mo Te Te Mo Te Te Mo Te Te Mo Te Te Mo Te Te Mo Te Te Mo Te Te Mo Te Te Mo Te Te Mo Te Te Mo Te Te Mo Te Te Mo Te Te Mo Te Te Mo Te Te Mo Te Te Mo Te Te Mo Te Te Mo Te Te Mo Te Te Mo Te Te Mo Te Te Mo Te Te Mo Te Te Mo Te Te Mo Te Te Mo Te Te Mo Te Te Mo Te", "substrate_atoms": 144, "positions_from_the_learned_potential_A": [[6.26, 1.72, 7.3], [1.56, 2.31, 8.27], [6.26, 3.37, 9.15], [1.57, 0.97, 9.76], [0.0, 0.01, 10.65], [1.57, 3.75, 11.55], [6.26, 1.41, 12.08], [1.57, 2.34, 12.99], [0.0, 3.26, 13.91], [1.57, 0.92, 14.41], [0.0, 0.0, 15.33], [1.57, 3.76, 16.26], [0.0, 1.42, 16.75], [1.57, 2.34, 17.67], [0.0, 3.26, 18.6], [1.57, 0.92, 19.09], [0.0, 0.0, 20.02], [1.57, 3.77, 20.96], [6.26, 1.39, 21.49], [1.57, 2.34, 22.34], [0.0, 3.28, 23.29], [1.56, 1.03, 23.88], [0.0, 14.02, 24.7], [1.57, 4.08, 25.75], [6.26, 6.41, 7.3], [1.56, 6.99, 8.27], [6.26, 8.05, 9.15], [1.57, 5.66, 9.76], [0.0, 4.69, 10.65], [1.57, 8.43, 11.55], [6.26, 6.09, 12.08], [1.57, 7.02, 12.99], [0.0, 7.95, 13.91], [1.57, 5.61, 14.41], [0.0, 4.68, 15.33], [1.57, 8.44, 16.26], [0.0, 6.1, 16.75], [1.57, 7.02, 17.67], [0.0, 7.95, 18.6], [1.57, 5.61, 19.09], [0.0, 4.68, 20.02], [1.56, 8.45, 20.97], [6.26, 6.07, 21.5], [1.57, 7.02, 22.34], [0.0, 7.96, 23.3], [1.58, 5.7, 23.88], [0.01, 4.66, 24.69], [1.58, 8.76, 25.75], [6.26, 11.09, 7.3], [1.56, 11.67, 8.27], [6.26, 12.74, 9.15], [1.57, 10.34, 9.76], [0.0, 9.37, 10.65], [1.57, 13.11, 11.55], [6.26, 10.78, 12.08], [1.57, 11.71, 12.99], [0.0, 12.63, 13.91], [1.57, 10.29, 14.41], [0.0, 9.37, 15.33], [1.57, 13.13, 16.26], [0.0, 10.78, 16.75], [1.57, 11.71, 17.67], [0.0, 12.63, 18.6], [1.57, 10.29, 19.09], [0.0, 9.37, 20.02], [1.57, 13.14, 20.97], [6.26, 10.76, 21.49], [1.56, 11.71, 22.34], [6.26, 12.64, 23.3], [1.57, 10.4, 23.88], [0.01, 9.35, 24.7], [1.58, 13.45, 25.74], [3.13, 1.72, 7.3], [4.7, 2.31, 8.27], [3.13, 3.37, 9.15], [4.7, 0.97, 9.76], [3.13, 0.01, 10.65], [4.7, 3.75, 11.55], [3.13, 1.41, 12.08], [4.7, 2.34, 12.99], [3.13, 3.26, 13.91], [4.7, 0.92, 14.41], [3.13, 0.0, 15.33], [4.7, 3.76, 16.26], [3.13, 1.42, 16.75], [4.7, 2.34, 17.67], [3.13, 3.26, 18.6], [4.7, 0.92, 19.09], [3.13, 0.0, 20.02], [4.7, 3.77, 20.96], [3.13, 1.38, 21.5], [4.7, 2.34, 22.34], [3.13, 3.27, 23.3], [4.7, 1.02, 23.88], [3.13, 14.03, 24.69], [4.72, 4.07, 25.74], [3.13, 6.41, 7.3], [4.7, 6.99, 8.27], [3.13, 8.05, 9.15], [4.7, 5.66, 9.76], [3.13, 4.69, 10.65], [4.7, 8.43, 11.55], [3.13, 6.09, 12.08], [4.7, 7.02, 12.99], [3.13, 7.95, 13.91], [4.7, 5.61, 14.41], [3.13, 4.68, 15.33], [4.7, 8.44, 16.26], [3.13, 6.1, 16.75], [4.7, 7.02, 17.67], [3.13, 7.95, 18.6], [4.7, 5.61, 19.09], [3.13, 4.68, 20.02], [4.7, 8.46, 20.97], [3.14, 6.07, 21.5], [4.7, 7.02, 22.34], [3.13, 7.96, 23.31], [4.69, 5.71, 23.88], [3.14, 4.65, 24.7], [4.71, 8.78, 25.75], [3.13, 11.09, 7.3], [4.7, 11.67, 8.27], [3.13, 12.74, 9.15], [4.7, 10.34, 9.76], [3.13, 9.37, 10.65], [4.7, 13.11, 11.55], [3.13, 10.78, 12.08], [4.7, 11.71, 12.99], [3.13, 12.63, 13.91], [4.7, 10.29, 14.41], [3.13, 9.37, 15.33], [4.7, 13.13, 16.26], [3.13, 10.78, 16.75], [4.7, 11.71, 17.67], [3.13, 12.63, 18.6], [4.7, 10.29, 19.09], [3.13, 9.37, 20.02], [4.7, 13.13, 20.96], [3.13, 10.75, 21.49], [4.7, 11.71, 22.34], [3.13, 12.65, 23.29], [4.71, 10.39, 23.88], [3.14, 9.35, 24.7], [4.69, 13.44, 25.74], [5.19, 4.36, 53.18], [6.25, 2.6, 51.4], [5.2, 4.36, 49.61], [0.02, 2.61, 46.15], [5.22, 4.36, 44.36], [0.02, 2.61, 42.57], [5.22, 4.36, 39.05], [0.02, 2.6, 37.26], [5.23, 4.36, 35.47], [0.04, 2.62, 32.0], [5.26, 4.37, 30.2], [0.04, 2.62, 28.41], [5.19, 7.87, 53.18], [6.25, 6.11, 51.4], [5.2, 7.87, 49.61], [0.02, 6.12, 46.15], [5.22, 7.88, 44.36], [0.02, 6.12, 42.57], [5.22, 7.87, 39.05], [0.02, 6.11, 37.26], [5.23, 7.87, 35.47], [0.03, 6.13, 32.0], [5.24, 7.88, 30.21], [0.04, 6.13, 28.41], [2.06, 6.11, 53.18], [3.12, 4.36, 51.4], [2.06, 6.12, 49.61], [3.15, 4.36, 46.15], [2.09, 6.12, 44.36], [3.15, 4.36, 42.57], [2.09, 6.11, 39.05], [3.15, 4.36, 37.26], [2.09, 6.11, 35.47], [3.17, 4.37, 31.99], [2.1, 6.14, 30.22], [3.17, 4.38, 28.45], [5.19, 11.38, 53.18], [6.25, 9.63, 51.4], [5.2, 11.38, 49.61], [0.02, 9.63, 46.15], [5.22, 11.39, 44.36], [0.02, 9.63, 42.57], [5.22, 11.38, 39.05], [0.02, 9.63, 37.26], [5.23, 11.38, 35.47], [0.04, 9.64, 31.99], [5.23, 11.4, 30.22], [0.04, 9.65, 28.44], [2.06, 9.63, 53.18], [3.12, 7.87, 51.4], [2.06, 9.63, 49.61], [3.15, 7.87, 46.15], [2.09, 9.63, 44.36], [3.15, 7.88, 42.57], [2.09, 9.63, 39.05], [3.15, 7.87, 37.26], [2.09, 9.63, 35.47], [3.17, 7.89, 32.0], [2.12, 9.65, 30.21], [3.17, 7.88, 28.44], [5.19, 0.84, 53.18], [6.25, 13.14, 51.4], [5.2, 0.85, 49.61], [0.02, 13.14, 46.15], [5.22, 0.85, 44.36], [0.02, 13.15, 42.57], [5.22, 0.84, 39.05], [0.02, 13.14, 37.26], [5.23, 0.85, 35.47], [0.04, 13.16, 31.99], [5.25, 0.87, 30.21], [0.04, 13.15, 28.45], [2.06, 13.14, 53.18], [3.12, 11.38, 51.4], [2.06, 13.14, 49.61], [3.15, 11.39, 46.15], [2.09, 13.15, 44.36], [3.15, 11.39, 42.57], [2.09, 13.14, 39.05], [3.15, 11.38, 37.26], [2.09, 13.14, 35.47], [3.16, 11.4, 32.0], [2.12, 13.15, 30.2], [3.17, 11.4, 28.41], [2.06, 2.6, 53.18], [3.12, 0.85, 51.4], [2.06, 2.6, 49.61], [3.15, 0.85, 46.15], [2.09, 2.61, 44.36], [3.15, 0.85, 42.57], [2.09, 2.6, 39.05], [3.15, 0.84, 37.26], [2.09, 2.6, 35.47], [3.17, 0.86, 31.99], [2.1, 2.62, 30.21], [3.17, 0.87, 28.42]], "relaxed_positions_A": [[6.26, 1.72, 7.3], [1.56, 2.31, 8.27], [6.26, 3.37, 9.15], [1.57, 0.97, 9.76], [0.0, 0.01, 10.65], [1.57, 3.75, 11.55], [6.26, 1.41, 12.08], [1.57, 2.34, 12.99], [0.0, 3.26, 13.91], [1.57, 0.92, 14.41], [0.0, 0.0, 15.33], [1.57, 3.76, 16.26], [0.0, 1.42, 16.75], [1.57, 2.34, 17.67], [0.0, 3.26, 18.6], [1.57, 0.92, 19.09], [0.0, 0.0, 20.02], [1.57, 3.74, 20.91], [6.27, 1.38, 21.48], [1.57, 2.35, 22.36], [0.0, 3.36, 23.2], [1.57, 1.08, 23.91], [0.01, 14.0, 24.71], [1.56, 3.97, 25.64], [6.26, 6.41, 7.3], [1.56, 6.99, 8.27], [6.26, 8.05, 9.15], [1.57, 5.66, 9.76], [0.0, 4.69, 10.65], [1.57, 8.43, 11.55], [6.26, 6.09, 12.08], [1.57, 7.02, 12.99], [0.0, 7.95, 13.91], [1.57, 5.61, 14.41], [0.0, 4.68, 15.33], [1.57, 8.44, 16.26], [0.0, 6.1, 16.75], [1.57, 7.02, 17.67], [0.0, 7.95, 18.6], [1.57, 5.61, 19.09], [0.0, 4.68, 20.02], [1.57, 8.42, 20.91], [6.27, 6.06, 21.48], [1.57, 7.03, 22.36], [0.0, 8.03, 23.22], [1.58, 5.77, 23.91], [0.01, 4.66, 24.7], [1.58, 8.65, 25.63], [6.26, 11.09, 7.3], [1.56, 11.67, 8.27], [6.26, 12.74, 9.15], [1.57, 10.34, 9.76], [0.0, 9.37, 10.65], [1.57, 13.11, 11.55], [6.26, 10.78, 12.08], [1.57, 11.71, 12.99], [0.0, 12.63, 13.91], [1.57, 10.29, 14.41], [0.0, 9.37, 15.33], [1.57, 13.13, 16.26], [0.0, 10.78, 16.75], [1.57, 11.71, 17.67], [0.0, 12.63, 18.6], [1.57, 10.29, 19.09], [0.0, 9.37, 20.02], [1.57, 13.1, 20.91], [6.27, 10.75, 21.48], [1.57, 11.72, 22.36], [6.27, 12.71, 23.2], [1.57, 10.45, 23.91], [0.01, 9.33, 24.72], [1.58, 13.32, 25.62], [3.13, 1.72, 7.3], [4.7, 2.31, 8.27], [3.13, 3.37, 9.15], [4.7, 0.97, 9.76], [3.13, 0.01, 10.65], [4.7, 3.75, 11.55], [3.13, 1.41, 12.08], [4.7, 2.34, 12.99], [3.13, 3.26, 13.91], [4.7, 0.92, 14.41], [3.13, 0.0, 15.33], [4.7, 3.76, 16.26], [3.13, 1.42, 16.75], [4.7, 2.34, 17.67], [3.13, 3.26, 18.6], [4.7, 0.92, 19.09], [3.13, 0.0, 20.02], [4.7, 3.74, 20.91], [3.14, 1.38, 21.48], [4.7, 2.35, 22.36], [3.13, 3.35, 23.21], [4.71, 1.08, 23.91], [3.14, 14.02, 24.71], [4.72, 3.95, 25.62], [3.13, 6.41, 7.3], [4.7, 6.99, 8.27], [3.13, 8.05, 9.15], [4.7, 5.66, 9.76], [3.13, 4.69, 10.65], [4.7, 8.43, 11.55], [3.13, 6.09, 12.08], [4.7, 7.02, 12.99], [3.13, 7.95, 13.91], [4.7, 5.61, 14.41], [3.13, 4.68, 15.33], [4.7, 8.44, 16.26], [3.13, 6.1, 16.75], [4.7, 7.02, 17.67], [3.13, 7.95, 18.6], [4.7, 5.61, 19.09], [3.13, 4.68, 20.02], [4.7, 8.42, 20.91], [3.13, 6.07, 21.48], [4.7, 7.03, 22.36], [3.14, 8.04, 23.2], [4.69, 5.77, 23.92], [3.14, 4.63, 24.73], [4.7, 8.67, 25.64], [3.13, 11.09, 7.3], [4.7, 11.67, 8.27], [3.13, 12.74, 9.15], [4.7, 10.34, 9.76], [3.13, 9.37, 10.65], [4.7, 13.11, 11.55], [3.13, 10.78, 12.08], [4.7, 11.71, 12.99], [3.13, 12.63, 13.91], [4.7, 10.29, 14.41], [3.13, 9.37, 15.33], [4.7, 13.13, 16.26], [3.13, 10.78, 16.75], [4.7, 11.71, 17.67], [3.13, 12.63, 18.6], [4.7, 10.29, 19.09], [3.13, 9.37, 20.02], [4.7, 13.1, 20.91], [3.13, 10.75, 21.48], [4.7, 11.71, 22.36], [3.14, 12.72, 23.2], [4.71, 10.45, 23.91], [3.14, 9.34, 24.7], [4.7, 13.34, 25.63], [5.19, 4.39, 53.16], [6.25, 2.63, 51.37], [5.19, 4.39, 49.59], [0.01, 2.64, 46.12], [5.22, 4.4, 44.33], [0.01, 2.64, 42.54], [5.22, 4.39, 39.03], [0.01, 2.63, 37.24], [5.22, 4.39, 35.45], [0.03, 2.63, 31.96], [5.26, 4.39, 30.16], [0.03, 2.62, 28.37], [5.19, 7.9, 53.16], [6.25, 6.14, 51.37], [5.19, 7.9, 49.59], [0.01, 6.15, 46.12], [5.22, 7.91, 44.33], [0.01, 6.15, 42.54], [5.22, 7.9, 39.03], [0.01, 6.14, 37.24], [5.22, 7.9, 35.45], [0.02, 6.14, 31.96], [5.25, 7.89, 30.16], [0.03, 6.14, 28.36], [2.06, 6.14, 53.16], [3.11, 4.39, 51.37], [2.06, 6.15, 49.59], [3.15, 4.39, 46.12], [2.09, 6.15, 44.33], [3.15, 4.4, 42.54], [2.09, 6.14, 39.03], [3.15, 4.39, 37.24], [2.09, 6.15, 35.45], [3.17, 4.39, 31.95], [2.09, 6.15, 30.18], [3.17, 4.4, 28.41], [5.19, 11.41, 53.16], [6.25, 9.66, 51.37], [5.19, 11.41, 49.59], [0.01, 9.66, 46.12], [5.22, 11.42, 44.33], [0.01, 9.66, 42.54], [5.22, 11.41, 39.03], [0.01, 9.66, 37.24], [5.22, 11.41, 35.45], [0.03, 9.65, 31.95], [5.23, 11.41, 30.17], [0.03, 9.67, 28.39], [2.06, 9.66, 53.16], [3.11, 7.9, 51.37], [2.06, 9.66, 49.59], [3.15, 7.9, 46.12], [2.09, 9.66, 44.33], [3.15, 7.91, 42.54], [2.09, 9.66, 39.03], [3.15, 7.9, 37.24], [2.09, 9.66, 35.45], [3.17, 7.9, 31.95], [2.11, 9.66, 30.17], [3.16, 7.89, 28.4], [5.19, 0.88, 53.16], [6.25, 13.17, 51.37], [5.19, 0.88, 49.59], [0.01, 13.17, 46.12], [5.22, 0.88, 44.33], [0.01, 13.18, 42.54], [5.22, 0.88, 39.03], [0.01, 13.17, 37.24], [5.22, 0.88, 35.45], [0.04, 13.17, 31.95], [5.23, 0.88, 30.17], [0.03, 13.17, 28.41], [2.06, 13.17, 53.16], [3.11, 11.41, 51.37], [2.06, 13.17, 49.59], [3.15, 11.42, 46.12], [2.09, 13.18, 44.33], [3.15, 11.42, 42.54], [2.09, 13.17, 39.03], [3.15, 11.41, 37.24], [2.09, 13.17, 35.45], [3.16, 11.41, 31.96], [2.12, 13.16, 30.16], [3.17, 11.4, 28.36], [2.06, 2.63, 53.16], [3.11, 0.88, 51.37], [2.06, 2.63, 49.59], [3.15, 0.88, 46.12], [2.09, 2.64, 44.33], [3.15, 0.88, 42.54], [2.09, 2.63, 39.03], [3.15, 0.88, 37.24], [2.09, 2.63, 35.45], [3.16, 0.88, 31.95], [2.1, 2.63, 30.16], [3.16, 0.88, 28.37]], "largest_force_eV_per_A": 0.073}, "run_times": ["structure search with the learned potential PET-MAD and D3 (240 atoms): 485 s on 16 vCPUs (Intel Xeon).", "r²SCAN+rVV10 potentials and edges of a bulk crystal in our DFT code, 2 runs (6 atoms): 4 to 5 s each on 16 vCPUs (AMD EPYC).", "HSE06 band edges of a bulk crystal in our DFT code, 2 runs (6 atoms): 7 to 31 s each on 16 vCPUs (AMD EPYC, Intel Xeon).", "r²SCAN+rVV10 relaxation of a slab in our DFT code (240 atoms): 946 s on 60 vCPUs (Intel Xeon).", "r²SCAN+rVV10 single point of a slab in our DFT code (240 atoms): 377 s on 60 vCPUs (Intel Xeon).", "r²SCAN+rVV10 relaxation of a slab in our DFT code, 2 runs (96 to 144 atoms): 75 to 172 s each on 16 vCPUs (AMD EPYC).", "r²SCAN+rVV10 single point of a slab in our DFT code, 2 runs (96 to 144 atoms): 112 to 136 s each on 16 vCPUs (Intel Xeon)."]}